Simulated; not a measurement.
{"subject": "The ideal tensile strength of the Σ9 (221)[1-10] symmetric tilt boundary of Ag (fcc), with Ga in place of Ag", "series": ["Tensile strength of the Σ9 (221)[1-10] symmetric tilt boundary of Ag (fcc) with guests, at 2.0 atoms per nm²", "Tensile strength of grain boundaries of Ag (fcc) with Ga"], "method": "Plane-wave PAW DFT in VASP 6.6.1 (our patched build, which its runs name), at 0 K, without vibrations or spin–orbit coupling. A periodic bicrystal is stretched along its boundaries' normal, with its width held at the bulk's and no shear strain, and its atoms are relaxed at each step. The strength is the highest normal stress on that path. r²SCAN, PBEsol and RPBE each have a path of their own, on their own lattice and with their own random shaking. The cell is too small for a crack or a dislocation to start locally, so this is an ideal strength, far above a real one. The cell has 80 sites, is 5.8 Å across at its narrowest, and has two equivalent boundaries about 14 Å apart. Their starting form was proposed by a search on potentials, relaxed by DFT in our DFT code, and scaled to VASP's lattice. Strains count from that clean cell's height. Each boundary has one Ga atom for every 0.51 nm², started at the site that was lowest for it in a wider cell, though another may be lower at this coverage. Whether so much would gather there isn't tested. A large guest's path starts compressed, and that of a small one on a site may start stretched. The clean boundary is pulled in the same cell, which may be wider than its smallest repeat, and so weaker. The steps are of 3% strain, until the stress has fallen by a fifth, or for three steps after its highest. A bicrystal goes on past such a fall while it has slid more than it has opened, and for up to six steps after its highest while its stress is rising again. Two more, of 1.5% and 0.75%, then start from the highest point so far, and from any earlier peak that it fell a fifth from. In a bicrystal they also start wherever a steep rise broke off, if it could have passed the highest stress by a tenth within them. Each step's start is shaken by 0.02 Å, and relaxed without symmetry, by an optimiser of ours, to 0.008 eV/Å, or until its stress is 30% under the highest. So a stress that is marked as not fully relaxed shows only where we stopped, and might have fallen to nothing. No test for saddles follows, and the highest point usually lies slightly past an instability. The datasets are Ag and Ga_d, the cutoff is 450 eV, and the Gaussian smearing is 0.15 eV. The bicrystal's mesh is 5×3×1. Stresses are corrected for the basis's own (Pulay) stress, which was found from the bulk's energies, and is +0.0 GPa in r²SCAN. The k-points that are listed for the lattice's runs are counted before the crystal's symmetry reduced them. The paths have no spin.", "known_errors": "In our tests, other shaking and a finer k-mesh changed 15 strengths of six boundaries by a median 2%, but one by over 10% (Cu with Bi), and moved Cu's stresses before the peak by up to 9% of its strength, and Al's by about 5%. Merely rerunning an Ir boundary that rearranges changed its strength by up to 12%. Doubling the cell's narrow side lowered the strength of Mo's Σ5 (310) by 11%, and made the Σ3 (111) of Mo and W give way sooner too, but didn't change that of NiAl's Σ5 (310). A second code, our DFT code, with the unstretched cell's height and shear relaxed, gave seven r²SCAN strengths from 5% lower to 0.5% higher. ", "lab_check": "This sort passed its lab check, of the sign of a guest's effect in metals, but with no margin. By the median of two or three boundaries, r²SCAN had the right sign for 36 of 37 pairs of guest and metal that mechanical tests find embrittled, and for 4 of 6 that they find strengthened. Three of those six changes are within 2% of zero, and it wrongly has Th weaken Ir by about 30%. Two more pairs had too few values. Most of the measurements are loose, and the strengths' sizes are unchecked.", "doubts": ["Some of these results are doubtful; see the notes after them."], "the_clean_boundary": {"strain_percent_and_stress_GPa": {"r²SCAN": [[0.0, -0.1], [3.0, 3.4], [6.0, 5.6], [9.0, 7.5], [12.0, 7.4], [15.0, 8.0], [18.0, 8.8], [18.75, 6.0, "not fully relaxed"], [19.5, 6.1, "not fully relaxed"], [21.0, 6.0, "not fully relaxed"], [24.0, 5.5, "not fully relaxed"]], "PBEsol": [[0.0, 0.1], [3.0, 4.1], [6.0, 6.7], [9.0, 8.7], [12.0, 8.4], [15.0, 9.1], [16.5, 9.6], [17.25, 9.8], [18.0, 6.3, "not fully relaxed"]], "RPBE": [[0.0, -0.3], [3.0, 2.2], [6.0, 3.9], [9.0, 5.2], [10.5, 5.6], [11.25, 5.0], [12.0, 4.9], [15.0, 5.1], [18.0, 3.5, "not fully relaxed"]]}, "last_stress_before_it_first_gave_way_GPa": {"r²SCAN": 7.5, "PBEsol": 8.7}, "strength_GPa": {"r²SCAN": 8.8, "PBEsol": 9.8, "RPBE": 5.6}, "r²SCAN_at_the_highest_stress": {"mean_sideways_stress_GPa": 8.9, "shear_stress_on_the_plane_GPa": 0.0}, "r²SCAN_structures": {"most_stretched_bond": {"atoms": "Ag–Ag", "length_A": {"at_0_percent": 2.83, "at_the_highest_stress": 4.33}, "its_nearer_atom_from_a_boundary_A": 0.6}, "roomiest_hole": {"at_0_percent": {"radius_to_the_nearest_nucleus_A": 2.2, "that_atom's_first_distance_from_a_boundary_A": 3}, "at_the_highest_stress": {"radius_to_the_nearest_nucleus_A": 2.4, "that_atom's_first_distance_from_a_boundary_A": 1}, "at_24_percent_not_fully_relaxed": {"radius_to_the_nearest_nucleus_A": 4.0, "that_atom's_first_distance_from_a_boundary_A": 1}}, "largest_sideways_slip_between_neighbours_A": {"at_the_highest_stress": 0.7, "at_24_percent_not_fully_relaxed": 2.5}}}, "the_boundary_with_Ga": {"strain_percent_and_stress_GPa": {"r²SCAN": [[0.0, 0.9], [3.0, 3.8], [6.0, 5.9], [9.0, 7.4], [12.0, 7.2], [15.0, 7.8], [16.5, 8.4], [17.25, 8.6], [18.0, 5.4, "not fully relaxed"]], "PBEsol": [[0.0, 1.1], [3.0, 4.6], [6.0, 7.0], [9.0, 8.8], [9.75, 8.8], [10.5, 8.6], [12.0, 8.3], [15.0, 8.8], [15.75, 9.1], [16.5, 5.9, "not fully relaxed"], [18.0, 6.1, "not fully relaxed"]], "RPBE": [[0.0, 0.5], [3.0, 2.5], [6.0, 4.1], [9.0, 5.3], [9.75, 5.2], [10.5, 5.2], [12.0, 4.9], [15.0, 5.1], [18.0, 3.5, "not fully relaxed"]]}, "last_stress_before_it_first_gave_way_GPa": {"r²SCAN": 7.4, "PBEsol": 8.8}, "strength_GPa": {"r²SCAN": 8.6, "PBEsol": 9.1, "RPBE": 5.3}, "r²SCAN_at_the_highest_stress": {"mean_sideways_stress_GPa": 8.8, "shear_stress_on_the_plane_GPa": 0.4}, "r²SCAN_structures": {"most_stretched_bond": {"atoms": "Ag–Ga", "length_A": {"at_0_percent": 2.75, "at_the_highest_stress": 4.29}, "its_nearer_atom_from_a_boundary_A": 0.6}, "roomiest_hole": {"at_0_percent": {"radius_to_the_nearest_nucleus_A": 2.2, "that_atom's_first_distance_from_a_boundary_A": 3}, "at_the_highest_stress": {"radius_to_the_nearest_nucleus_A": 2.6, "that_atom's_first_distance_from_a_boundary_A": 1}, "at_18_percent_not_fully_relaxed": {"radius_to_the_nearest_nucleus_A": 3.3, "that_atom's_first_distance_from_a_boundary_A": 2}}, "largest_sideways_slip_between_neighbours_A": {"at_the_highest_stress": 1.2, "at_18_percent_not_fully_relaxed": 2.4}}}, "result": {"strength_GPa": {"r²SCAN": 8.6, "PBEsol": 9.1, "RPBE": 5.3}, "change_from_the_clean_boundary_percent": {"r²SCAN": -1.7, "PBEsol": -6.8, "RPBE": -5.2}, "agreement": "The methods span 41% of the highest strength. In r²SCAN, PBEsol and RPBE it's within 10% of the clean boundary, which is too close to tell. In r²SCAN and PBEsol a boundary rearranged before its highest stress, so that comparison is less sure."}, "structure": {"about": "The bicrystal at its highest stress, relaxed in r²SCAN, in Cartesian Å. Its boundaries began near 0.5 and 0.0 of its height.", "cell": [[5.807, 0.0, 0.0], [2.903, 8.71, 0.0], [0.0, 0.0, 32.81]], "atoms": ["Ag 5.80 2.66 2.07", "Ag 7.26 5.30 2.33", "Ag 5.80 8.21 2.61", "Ag 1.46 1.36 4.48", "Ag 5.80 4.09 4.69", "Ag 7.25 6.86 4.89", "Ag 5.81 0.02 6.79", "Ag 1.45 2.83 7.05", "Ag 5.80 5.59 7.25", "Ag 7.26 7.45 9.15", "Ag 5.80 1.51 9.35", "Ag 1.44 4.32 9.61", "Ag 5.81 6.18 11.52", "Ag 7.25 8.95 11.70", "Ag 5.79 2.97 11.91", "Ag 7.26 4.83 13.78", "Ag 5.80 7.71 14.07", "Ag 1.45 1.68 14.32", "Ag 7.25 8.30 16.63", "Ag 5.79 6.48 18.58", "Ag 1.46 3.60 18.64", "Ag 5.81 0.67 19.01", "Ag 7.25 7.53 20.93", "Ag 5.82 4.75 21.04", "Ag 1.47 2.00 21.27", "Ag 5.80 8.75 23.23", "Ag 7.27 5.93 23.43", "Ag 5.83 3.16 23.64", "Ag 1.45 1.21 25.58", "Ag 5.82 7.15 25.78", "Ag 7.29 4.33 25.99", "Ag 5.81 2.36 27.95", "Ag 1.46 -0.38 28.17", "Ag 5.83 5.56 28.28", "Ag 1.46 3.70 30.20", "Ag 5.81 0.76 30.58", "Ag 7.28 6.70 30.65", "Ag 5.82 4.76 32.58", "Ag 4.34 0.82 0.32", "Ag 2.89 2.66 2.08", "Ag 4.35 5.34 2.33", "Ag 2.90 8.21 2.61", "Ag 4.36 1.37 4.45", "Ag 2.90 4.10 4.70", "Ag 4.35 6.87 4.88", "Ag 2.91 0.03 6.79", "Ag 4.35 2.82 7.03", "Ag 2.89 5.59 7.25", "Ag 4.36 7.45 9.14", "Ag 2.90 1.51 9.36", "Ag 4.34 4.31 9.61", "Ag 2.91 6.19 11.51", "Ag 4.35 8.95 11.70", "Ag 2.89 2.97 11.94", "Ag 4.36 4.83 13.78", "Ag 2.90 7.75 14.07", "Ag 4.36 1.69 14.32", "Ag 2.91 3.51 16.08", "Ag 4.35 8.32 16.63", "Ag 2.89 6.38 18.57", "Ag 4.37 3.65 18.63", "Ag 2.91 0.76 18.98", "Ag 4.34 7.52 20.94", "Ag 2.91 4.72 21.04", "Ag 4.37 2.00 21.26", "Ag 2.90 8.75 23.23", "Ag 4.36 5.92 23.44", "Ag 2.93 3.16 23.64", "Ag 4.35 1.21 25.58", "Ag 2.91 7.16 25.78", "Ag 4.38 4.33 25.99", "Ag 2.90 2.36 27.95", "Ag 4.36 -0.35 28.18", "Ag 2.93 5.55 28.29", "Ag 4.36 3.61 30.23", "Ag 2.89 0.71 30.59", "Ag 4.38 6.60 30.64", "Ag 2.92 4.77 32.58", "Ga 5.83 3.34 16.19", "Ga 1.43 1.00 0.22"]}, "notes_on_the_results": {"doubts": ["At its highest point in PBEsol the fixed cell also bears a shear stress, of up to 5% of its strength, so grains that were free to slide might give another value.", "In r²SCAN and PBEsol, the boundary with Ga gave way in part before its highest stress, so that is a rearranged structure's, and may depend much on the steps and the shaking.", "In r²SCAN and PBEsol, the clean boundary gave way in part before its highest stress, so that is a rearranged structure's, and may depend much on the steps and the shaking."]}, "run_times": ["r²SCAN stresses of the perfect crystal, for its lattice, in VASP (1 atoms): 77 s on 16 vCPUs (AMD EPYC).", "PBEsol stresses of the perfect crystal, for its lattice, in VASP (1 atoms): 43 s on 16 vCPUs (Intel Xeon).", "RPBE stresses of the perfect crystal, for its lattice, in VASP (1 atoms): 37 s on 16 vCPUs (AMD EPYC).", "r²SCAN relaxation in VASP, 20 runs (80 atoms): 2,313 to 27,381 s each on 32 vCPUs (AMD EPYC, Intel Xeon).", "PBEsol relaxation in VASP, 20 runs (80 atoms): 864 to 13,984 s each on 32 vCPUs (AMD EPYC, Intel Xeon).", "RPBE relaxation in VASP, 18 runs (80 atoms): 908 to 15,206 s each on 32 vCPUs (AMD EPYC, Intel Xeon)."]}